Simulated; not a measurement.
{"property": "how strain changes a point defect's energies", "host": "monoclinic ZrO2", "formula": "ZrO2", "defect": "a vacancy of Zr paired with an interstitial H", "symbol": "v_Zr–H_i", "method": "Plane-wave PAW DFT, in a supercell of 144 sites with one k-point away from Γ, Gaussian smearing of 0.01 eV and no symmetry, at 0 K and without vibrations, dispersion or spin–orbit coupling. Each charge starts from its own lowest site, structure and spin, which a search of many sites, rebonded shapes and random moves had found in r²SCAN and HSE06, without strain and with an older build. HSE06 relaxed the atoms to 0.005 eV/Å without strain, and to 0.01 at each strain of the series. DD-r²SCAN and r²SCAN each moved the atoms again, without strain. Each method has its own lattice and elastic constants, and its cutoff's middle is 510 eV in HSE06, 570 eV in DD-r²SCAN and 570 eV in r²SCAN. DD-r²SCAN is a dielectric-dependent global hybrid on r²SCAN, whose 20.6% of exact exchange is the inverse of r²SCAN's optical permittivity. Each relaxed cell was searched for lower electronic states. A strained one starts from the unstrained structure and magnetic order, so another form may come lower under strain. Dipoles come from the stress less the perfect supercell's, averaged over the defect's own symmetry. Charged formation energies have Kumagai and Oba's correction, with r²SCAN's static permittivity and its slope in the strain. Their dipoles take the band edge's own slope, in place of the program's estimated offset.", "known_error": "Against measurements, and as a share of their mean size, HSE06 missed the volumes of 12 dopants in Si, Ge, GaAs and diamond by 20% on average, the pressure shifts of 16 levels in Si, Ge, GaAs and InP by 19%, and the traceless dipoles of 6 defects in Si and diamond by 26%, with every clear sign right. Most of those levels' shifts are largely the band's own. No other host was checked, and so no oxide or nitride.", "definitions": "Strain and stress are positive in tension. The conventional cell's a lies along x and its b in the plane of x and y, and tensors are listed as xx, yy, zz, yz, xz and xy. The elastic dipole is minus the formation energy's slope in the strain, with the atoms' chemical potentials fixed. The relaxation volume is that energy's slope in the pressure, where 1 Å³ is 6.24 meV/GPa. It's the crystal's change of volume at a fixed number of sites. An atom's listed neighbours are only its nearest, and may leave out bonds that are over about a tenth longer. So these volumes and the series leave out the new site that a vacancy's atom may take elsewhere, which its formation volume and enthalpy would include. A charged defect's values depend on where its electrons go, and have the Fermi level tied to the valence band's top unless they name the conduction band. Where a strain splits either edge, dipoles and slopes take its mean, while the series takes the highest valence state and the lowest conduction one. Under biaxial strain the crystal is a film on the named plane with a free face, and under uniaxial stress a bar along the named direction with free sides, both by linear elasticity. The values hold only for the printed form and its copies under the host's symmetry. Any form on an unlike site or along an unlike bond wasn't strained, though it can lie close in energy and have slopes of the other sign.", "notes": ["By the search it can also take the charge 0 and +1, at which it wasn't strained."], "host_crystal": {"space_group": "P2_1/c", "a_b_c_Å": {"HSE06": [5.15, 5.197, 5.323], "DD-r²SCAN": [5.135, 5.199, 5.305], "r²SCAN": [5.153, 5.225, 5.33]}, "β_in_HSE06_degrees": 99.6, "volume_per_atom_Å3": {"HSE06": 11.71, "DD-r²SCAN": 11.65, "r²SCAN": 11.8}, "bulk_modulus_GPa": {"HSE06": 203, "DD-r²SCAN": 185, "r²SCAN": 176}, "elastic_constants_in_HSE06_GPa": {"C11": 344, "C12": 177, "C13": 107, "C15": 45, "C22": 393, "C23": 170, "C25": -6, "C33": 293, "C35": 1, "C44": 87, "C46": -10, "C55": 92, "C66": 130}, "band_gap_eV": {"HSE06": 5.3, "DD-r²SCAN": 6.02, "r²SCAN": 4.15}, "gap_under_pressure_meV_per_GPa": {"HSE06": -3.6, "DD-r²SCAN": 1.9, "r²SCAN": 0.8}, "dipole_to_add_per_unit_charge_for_the_conduction_band_in_HSE06_eV": [0.1, 3.7, -3.5, 0.0, -2.1, 0.0]}, "states": [{"charge": -3, "net_spin_μB": 0, "structure_in_HSE06": {"point_group_within_0.1_Å": "1", "in_words": "One H lies between the sites, with 1 O at 0.98 Å. A site of Zr, which in the perfect crystal has 7 neighbours at a mean 2.15 Å, is empty, with 2 O at 2.06 to 2.15 Å and 5 O at 2.34 to 2.47 Å from its middle.", "nearest_atoms_Å": ["H -0.56 -0.30 0.17", "O -0.66 -1.21 0.53", "O -1.30 1.31 -0.46", "O -0.20 -0.46 -2.28", "O 1.33 1.87 1.36", "O 1.83 1.96 -1.48", "O 2.35 -0.96 -1.33", "O 1.81 -0.89 1.60"]}, "Bader_charges_and_volumes_in_HSE06": "H +0.65 e and 1.8 Å³; the perfect host's O -1.36 e and 12.7 Å³; the perfect host's Zr +2.73 e and 9.8 Å³", "elastic_dipole_eV": {"HSE06": [15.5, 4.1, -0.2, 0.8, -0.4, 0.8], "DD-r²SCAN": [16.7, 3.2, 3.4, 0.8, -0.8, 0.7], "r²SCAN": [15.5, 2.6, 2.7, 0.8, -0.6, 0.7]}, "relaxation_volume_Å3": {"HSE06": 5.3, "DD-r²SCAN": 8.1, "r²SCAN": 7.6}, "relaxation_volume_with_the_Fermi_level_at_the_conduction_band_Å3": {"HSE06": 7.0, "DD-r²SCAN": 7.1, "r²SCAN": 7.3}, "slopes_of_the_formation_energy": {"meV_per_%_of_biaxial_strain": {"(0 0 1)": {"HSE06": -200, "DD-r²SCAN": -167, "r²SCAN": -155}}, "meV_per_%_of_strain_under_uniaxial_stress": {"[1 0 0]": {"HSE06": -141, "DD-r²SCAN": -156, "r²SCAN": -146}}}}], "agreement_of_the_methods": "Each of the defect's volumes and slopes has 3 methods. Of the 4 that aren't close to zero, they agree on every sign, and their range is a median 16% of the largest size.", "series_in_HSE06": {"hydrostatic_pressure": {"volume_change_%": [-1.5, 0.0, 1.5], "pressure_GPa": [2.91, 0.0, -3.05], "band_gap_eV": [5.294, 5.296, 5.311], "charge_-3": {"change_in_formation_energy_meV": [120, 0, -96], "mean_distance_from_H_to_its_1_nearest_O_Å": [0.981, 0.977, 0.973], "mean_distance_from_an_empty_site_of_Zr_to_its_neighbours_Å": [2.307, 2.327, 2.35]}}, "biaxial_strain_on_(0 0 1)": {"strain_%": [-2.0, -1.0, 0.0, 1.0, 2.0], "stress_GPa": [-8.19, -4.09, 0.0, 3.97, 7.74], "volume_change_per_unit_strain": 1.05, "band_gap_eV": [5.553, 5.396, 5.296, 5.226, 5.17], "rise_of_the_valence_top_beyond_its_mean_slope_meV": [-42, -12, 0, -10, -36], "charge_-3": {"change_in_formation_energy_meV": [436, 216, 0, -192, -376], "mean_distance_from_H_to_its_1_nearest_O_Å": [0.976, 0.977, 0.977, 0.975, 0.973], "mean_distance_from_an_empty_site_of_Zr_to_its_neighbours_Å": [2.287, 2.307, 2.327, 2.347, 2.367]}}, "uniaxial_stress_along_[1 0 0]": {"strain_%": [-1.0, 0.0, 1.0], "stress_GPa": [-2.3, 0.0, 2.43], "volume_change_per_unit_strain": 0.47, "band_gap_eV": [5.296, 5.296, 5.285], "charge_-3": {"change_in_formation_energy_meV": [139, 0, -145], "mean_distance_from_H_to_its_1_nearest_O_Å": [0.977, 0.977, 0.976], "mean_distance_from_an_empty_site_of_Zr_to_its_neighbours_Å": [2.322, 2.327, 2.333]}}}, "run_times": ["HSE06 relaxation and search for lower states of the perfect supercell, in the DFT code (144 atoms): 37 s on one H200.", "HSE06 relaxation and search for lower states, in the DFT code (144 atoms): 49 s on one H200.", "HSE06 relaxations and searches for lower states under strain of the perfect supercell, in the DFT code, 2 runs (144 atoms): 54 to 107 s each on one H100.", "HSE06 relaxations and searches for lower states under strain of the perfect supercell, in the DFT code (144 atoms): 51 s on one H200.", "HSE06 relaxations and searches for lower states under strain, in the DFT code (144 atoms): 211 s on one H200.", "DD-r²SCAN relaxation and search for lower states of the perfect supercell, in the DFT code (144 atoms): 49 s on one H200.", "DD-r²SCAN relaxation and search for lower states, in the DFT code (144 atoms): 71 s on one H200.", "r²SCAN relaxation and search for lower states of the perfect supercell, in the DFT code (144 atoms): 147 s on 8 vCPUs (AMD EPYC).", "r²SCAN relaxation and search for lower states, in the DFT code (144 atoms): 217 s on 8 vCPUs (AMD EPYC)."]}